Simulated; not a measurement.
{"formula": "Cs2PbNb6Br18", "space_group": "R-3", "property": "Bader charges", "method": {"name": "r²SCAN+rVV10, with Bader's analysis of the density", "program": "our DFT code", "known_error": "In our tests on over 100 crystals, our DFT code's and VASP's mean charges of an element differed by 0.01 e in the median, and by about 0.3 e at most, in perchlorates, where our DFT code's match a calculation with all the electrons."}, "notes": ["Sites are numbered by element in the order of the structure's list, and are given only where an element's atoms differ by 0.05 e or more.", "A Bader charge is not an oxidation state: in a salt it's usually smaller, and in an alloy it also counts how the atoms share the space.", "Our own script averages the atoms' charges, and gives any maximum of the density on a bond between two like atoms of a non-metal or metalloid to those atoms.", "The values leave out spin–orbit coupling."], "caution": "The crystal's structure or ground state is in some doubt; see the notes after the results.", "structure": {"cell": {"a": 9.914, "c": 27.388}, "sites": [["Cs", "6c", 0, 0, 0.2774], ["Pb", "3a", 0, 0, 0], ["Nb", "18f", 0.0324, 0.1861, 0.5439], ["Br", "18f", 0.0336, 0.2642, 0.9369], ["Br", "18f", 0.0394, 0.2288, 0.3919], ["Br", "18f", 0.063, 0.2511, 0.1658]], "relaxed_in": "r²SCAN+rVV10", "starting_structure": "a guess, made by putting other elements into another crystal's structure, and relaxing or resizing it with learned potentials"}, "values": {"mean_charges_e": {"Cs": 0.85, "Pb": 1.22, "Nb": 1.23, "Br": -0.57}, "charges_of_unlike_sites_e": {"Br1": -0.64, "Br2": -0.55, "Br3": -0.53}, "mean_basin_volumes_Å3": {"Cs": 36.5, "Pb": 25.1, "Nb": 14.8, "Br": 32.8}}, "ground_state": {"method": "r²SCAN+rVV10", "program": "our DFT code", "energy_above_hull_meV_per_atom": 0, "magnetic_order": "none"}, "notes_on_the_results": {"notes": ["The remaining notes are on the crystal's structure and ground state.", "Spin–orbit coupling narrows the gap in r²SCAN+rVV10 little, if at all. In our tests on such compounds of Pb, Bi or Po, that gap was typically 20 to 30% narrower than HSE06's, which may itself be too wide."]}, "run_times": {"this_property": ["Our DFT code, r²SCAN+rVV10 single point with Bader charges (27 atoms, 4×4×4 k-mesh): 40 s on 16 vCPUs (Intel Xeon)."]}}